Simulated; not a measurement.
{"formula": "Ba2AgAlS4", "space_group": "P2_1/c", "property": "effective masses", "method": {"name": "r²SCAN+rVV10 without spin–orbit coupling or phonons, as the bare bands' conductivity masses, averaged over each edge's carriers at 300 K", "program": "The DFT code and BoltzTraP2 26.3.1", "known_error": "In our tests against HSE06 with spin–orbit coupling, r²SCAN's mean masses were 8% off for the electrons of 12 semiconductors and 13% off for the holes of nine, which were mostly too light."}, "notes": ["A carrier's mass is the harmonic mean over directions.", "The distance to the next band is the least at one k-point, among the states within 0.1 eV of the edge.", "The remaining notes are on the crystal's structure and ground state.", "r²SCAN+rVV10 puts Cu's and Ag's filled d levels too high, so such a compound's gap is typically 0.6 to 1.1 eV too narrow, and can close."], "structure": {"cell": {"a": 8.248, "b": 7.039, "c": 14.563, "beta": 106.54}, "sites": [["Ag", "4e", 0.1877, 0.2322, 0.1246], ["Ba", "4e", 0.0612, 0.2186, 0.3765], ["Ba", "4e", 0.4422, 0.715, 0.1363], ["Al", "4e", 0.3048, 0.7357, 0.3645], ["S", "4e", 0.1247, 0.7432, 0.9569], ["S", "4e", 0.2444, 0.5304, 0.755], ["S", "4e", 0.2525, 0.018, 0.7686], ["S", "4e", 0.4216, 0.2423, 0.5467]], "relaxed_in": "r²SCAN+rVV10", "starting_structure": "a guess, made by putting other elements into another crystal's structure, and relaxing or resizing it with learned potentials"}, "values": {"electron_mass_mₑ": 0.51, "electron_masses_by_direction_mₑ": {"along a": 0.31, "normal to the ab plane": 0.65, "along b": 0.88}, "electron_density_of_states_mass_mₑ": 0.55, "effective_density_of_conduction_states_at_300_K_per_cm3": 1e+19, "conduction_bottom_at": "Γ", "distance_to_the_next_conduction_band_eV": 0.41, "hole_mass_mₑ": 1.2, "hole_masses_by_direction_mₑ": {"along b": 0.5, "at 5° from c": 2.2, "at 5° from the normal to the bc plane": 11}, "hole_density_of_states_mass_mₑ": 2.0, "effective_density_of_valence_states_at_300_K_per_cm3": 6.9e+19, "valence_top_at": "Γ", "distance_to_the_next_valence_band_eV": 0.0}, "ground_state": {"method": "r²SCAN+rVV10", "program": "dft", "energy_above_hull_meV_per_atom": 0, "magnetic_order": "none"}, "run_times": {"this_property": ["r²SCAN+rVV10 single point with band energies, 6 runs (32 atoms, 12 k-points): from 20 s (bands at 26 k-points) to 1.8 min (bands at 320 k-points) on 16 vCPUs (AMD EPYC), summing to 7.0 min.", "BoltzTraP2, band interpolation and Boltzmann transport (32 atoms, 10 bands, 551 irreducible k-points): 17 s on 4 vCPUs (AMD EPYC).", "Together these used 1.9 vCPU-hours."]}}